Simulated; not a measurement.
{"material": "amorphous As₄₁Ga₉Si₈Te₄₂", "family": "chalcogenide glasses", "design": {"Ge": 0, "As": 41, "Sb": 0, "Si": 8, "Ga": 9, "chalcogens": {"Te": 100}}, "nominal_atomic_percent": {"As": 41, "Ga": 9, "Si": 8, "Te": 42.0}, "method": "One small cell of this glass, which a learned potential quenched from the melt. r²SCAN-D3 in the DFT code relaxed the atoms without spin, in a cell whose volume the potential had set, and HSE06 was run on the result. A gap lies between a cell's highest filled and lowest empty levels at Γ. The gap without tail states leaves about four orbitals per hundred atoms out of each band. The formation energy is from the elements' crystals, with no correction. The quench is many orders of magnitude faster than any real melt's, and the glass has no hydrogen or pores, so a deposited film may be denser or lighter. This composition may crystallise or unmix when it is really melted. In tests r²SCAN-D3 lowered the potential's resting cells by 20 to 75 meV/atom, so the potential's structures are approximate.", "check_against_measurements": "None of these values has been checked against measurements.", "atoms_in_the_cell": {"As": 33, "Ga": 7, "Si": 6, "Te": 33}, "shows_crystalline_order": false, "formation_energy_ev_per_atom": 0.019, "r2scan_gap_ev": 0.487, "r2scan_gap_without_tail_states_ev": 1.187, "hse06_gap_ev": 0.756, "hse06_gap_without_tail_states_ev": 1.537, "relaxation": {"converged": true, "steps": 36, "energy_change_ev": -2.921, "largest_force_left_ev_per_angstrom": 0.039}, "structure_from_the_learned_potential": {"cubic_cell_side_angstrom": 13.502, "positions_angstrom": {"As": [[10.105, 9.486, 4.287], [5.123, 11.554, 7.951], [11.851, 9.549, 6.031], [6.999, 12.063, 10.973], [2.684, 6.913, 4.978], [2.737, 6.101, 7.306], [10.131, 6.573, 0.671], [1.711, 9.761, 7.495], [13.044, 7.059, 2.795], [13.323, 1.537, 0.098], [5.149, 5.79, 2.568], [9.325, 1.544, 4.066], [0.422, 5.077, 7.733], [4.638, 9.987, 12.179], [9.428, 7.194, 5.056], [9.076, 0.135, 7.822], [3.142, 11.551, 10.907], [6.22, 11.675, 1.526], [6.963, 10.36, 9.128], [0.289, 7.966, 4.976], [6.516, 0.633, 1.012], [8.47, 3.555, 6.824], [2.595, 10.015, 0.09], [6.36, 2.182, 9.423], [4.399, 8.305, 10.292], [8.184, 0.538, 10.093], [10.252, 0.556, 11.584], [13.284, 1.225, 2.532], [0.515, 12.882, 12.736], [10.541, 9.041, 0.486], [10.863, 7.518, 7.072], [4.902, 13.009, 9.959], [2.273, 1.185, 13.268]], "Ga": [[0.149, 0.094, 10.372], [6.028, 9.099, 4.327], [6.689, 5.002, 5.784], [2.29, 2.679, 5.317], [3.374, 2.737, 1.495], [2.422, 6.299, 13.243], [11.254, 2.616, 2.85]], "Si": [[11.703, 9.04, 2.56], [12.629, 6.235, 6.102], [3.499, 10.155, 9.003], [11.951, 6.414, 12.577], [11.927, 12.779, 2.687], [8.763, 0.891, 1.815]], "Te": [[2.049, 7.331, 10.845], [0.053, 2.721, 6.687], [1.766, 3.989, 3.122], [0.021, 10.846, 2.628], [7.886, 4.319, 9.211], [6.313, 8.051, 1.954], [10.003, 12.286, 1.123], [5.192, 1.583, 3.053], [10.85, 13.094, 4.946], [11.565, 5.122, 3.978], [1.287, 12.298, 6.843], [11.169, 5.75, 10.295], [10.567, 11.515, 10.9], [9.254, 7.79, 10.428], [4.243, 4.008, 6.691], [12.762, 8.786, 12.587], [6.853, 1.364, 6.898], [8.736, 11.082, 7.348], [3.587, 11.777, 1.771], [6.853, 11.58, 4.079], [7.075, 7.635, 6.354], [12.729, 11.468, 9.118], [2.524, 8.003, 1.726], [2.886, 2.787, 11.255], [11.82, 1.956, 10.07], [7.312, 4.459, 3.252], [3.552, 9.371, 5.368], [0.191, 4.87, 13.456], [8.026, 6.616, 12.589], [2.284, 1.111, 9.13], [3.035, 0.192, 5.013], [4.593, 4.736, 0.126], [9.855, 2.844, 0.616]]}}, "structure_relaxed_by_dft": {"cubic_cell_side_angstrom": 13.502, "positions_angstrom": {"As": [[10.257, 9.425, 4.517], [5.335, 11.551, 8.34], [12.067, 9.384, 6.165], [7.329, 12.025, 11.174], [2.616, 7.185, 4.998], [2.578, 6.222, 7.29], [9.794, 6.517, 0.638], [1.647, 10.194, 7.711], [13.123, 6.912, 2.672], [13.39, 1.465, 13.447], [4.073, 6.061, 2.542], [9.633, 1.566, 4.265], [0.502, 4.837, 7.607], [4.754, 9.722, 12.183], [9.388, 7.161, 5.211], [8.485, 12.805, 7.333], [3.305, 11.594, 11.265], [6.381, 11.535, 1.786], [7.002, 10.167, 9.597], [0.216, 7.792, 4.931], [6.8, 0.436, 1.086], [8.405, 3.89, 6.655], [2.69, 10.131, 13.46], [6.387, 1.909, 9.049], [4.098, 8.192, 10.278], [8.229, 0.23, 9.534], [10.103, 1.24, 10.891], [13.44, 1.12, 2.426], [13.338, 12.752, 12.333], [10.212, 9.015, 0.706], [10.956, 7.322, 7.134], [5.131, 13.027, 10.388], [2.376, 1.214, 13.12]], "Ga": [[0.18, 0.054, 10.012], [6.094, 9.175, 4.52], [6.577, 5.303, 5.751], [2.769, 2.629, 5.34], [3.419, 2.787, 1.195], [1.918, 6.333, 13.077], [11.452, 2.5, 2.843]], "Si": [[11.621, 8.882, 2.615], [12.63, 5.99, 6.027], [3.486, 10.299, 9.265], [11.684, 6.45, 12.65], [12.023, 12.772, 2.905], [8.942, 0.893, 2.056]], "Te": [[1.61, 7.456, 10.773], [0.336, 2.608, 6.246], [2.202, 4.102, 3.152], [13.442, 10.7, 2.755], [7.737, 4.174, 9.197], [6.653, 7.969, 2.27], [10.097, 12.284, 1.361], [5.5, 1.992, 2.705], [11.039, 13.093, 5.216], [11.459, 5.008, 3.962], [1.462, 12.633, 6.712], [11.213, 5.408, 10.439], [10.921, 12.274, 11.406], [9.246, 7.323, 10.122], [4.311, 4.189, 6.916], [12.371, 8.88, 12.638], [6.74, 1.816, 6.441], [9.265, 10.548, 8.256], [3.715, 11.793, 1.692], [6.909, 11.66, 4.339], [7.116, 7.821, 6.557], [13.088, 11.083, 9.127], [2.103, 7.997, 1.638], [2.716, 2.898, 11.167], [11.893, 1.799, 9.109], [6.675, 5.136, 3.017], [3.634, 9.575, 5.275], [13.331, 4.858, 0.192], [7.87, 6.554, 12.382], [2.496, 0.913, 9.088], [3.574, 0.158, 5.063], [4.249, 5.078, 13.468], [9.779, 2.956, 0.847]]}}, "run_times": ["a learned potential's quench at 0.5 K/ps in LAMMPS, 4 melts to a run, 4 runs (400 atoms): 7,656 to 7,746 s each on 4 vCPUs (AMD EPYC).", "a learned potential's quench of 6 small cells in LAMMPS (80 atoms): 247 s on 4 vCPUs (AMD EPYC).", "r²SCAN-D3 relaxation, 6 runs (79 to 81 atoms): 124 to 919 s each on 16 vCPUs (AMD EPYC, Intel Xeon).", "r²SCAN-D3 single point, 6 runs (79 to 81 atoms): 11 to 20 s each on 16 vCPUs (AMD EPYC, Intel Xeon).", "HSE06 single point, 6 runs (79 to 81 atoms): 29 to 77 s each on 16 vCPUs (AMD EPYC, Intel Xeon)."]}